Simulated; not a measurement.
{"series": "Wet etching by H₂O₂ with HCl, as an oxidant, with 3 further water molecules: Ge(SiH₃)–SiH₃, with H or OH on the centre", "what_changes": "the number of OH groups on the centre", "about": "These values are gathered from the members' own records, and the series may have further members that aren't given here. A pair of members is compared in the methods that have both. The methods disagree on it if two put it in opposite orders, each by more than any stated margin, and it's otherwise too close to tell if one is within that margin. Signs are counted likewise. A percentage is null where the mean size is within the margin. Agreement between methods doesn't show that they're right.", "quantities": [{"quantity": "the free-energy barrier at 25 °C, in kJ/mol, as the largest rise from the separate reactants, their complex or an intermediate", "methods_and_checks": ["Each cluster is a free molecule, whose name gives the bond that breaks after a dash, or as atoms 1 and 2 of its SMILES, and one step's rate isn't a film's etch rate. The functionals' values are def2-TZVPD single points by PySCF 2.15.1, in SMD water unless another continuum is named, on B3LYP-D4's structures, which a learned potential proposed, and with B3LYP-D4's vibrations. Any CCSD(T) is Psi4 1.11's DLPNO, with MP2's correction to the basis limit and ωB97M-V's solvation. The separate reactants are the cluster alone, and the etchant with its waters, each at 1 mol/L but for water, which is pure. Every method's barrier is along the path whose top is the lowest found by ωB97M-V, though it may start from a minimum beside that path, and every method's highest free energy is on that same path, which needn't be the lowest by the other methods. These calculations missed their check against measurements. ωB97M-V's barriers are 13 kJ/mol (17%) off on average for molecules in water, and order 49 of 53 clearly different pairs rightly, but its differences are about as far off as the measured ones are large. Against films' etch rates it's 27 kJ/mol (30%) off for Si, Ge and their compounds, and 44 (54%) too low for metals' oxides. It orders only 24 of 35 clear pairs of films rightly, and wrongly makes nitride faster than silica in dilute HF, and Ge slower than Si in H₂O₂.", "In our oxidations by peroxides, ωB97M-V is on average 14 kJ/mol (about 12% of the barrier) above CCSD(T) at 100 highest saddles whose O–O is over 1.7 Å, by up to 49, but on average level with it at 292 shorter ones. So a barrier with a long O–O is probably too high, and its choice between two mechanisms with unlike O–O lengths is unreliable.", "The products' complex is the lowest oxidised form that was found, which may lie further steps beyond the last saddle.", "The etchant's parts start together, and the cost of bringing them together from a dilute bath is left out."], "members": [{"member": "GeH₂(SiH₃)–SiH₃", "note": "Oxidation in one step. Its zero leaves out the coming together of Cl⁻, H₃O⁺ and H₂O₂ from a dilute bath, whose free energy is +42 kJ/mol by ωB97M-V at 1 mol/L, from three waters round each. Its record lists a doubt.", "ωB97M-V": 131.9, "PBE0-D3(BJ)": 123.4, "LC-ωPBE-D3(BJ)": 147.9, "ωB97M-V in C-PCM": 139.0}, {"member": "GeH(SiH₃)(OH)–SiH₃", "note": "Oxidation in several steps. Its zero leaves out the coming together of Cl⁻, H₃O⁺ and H₂O₂ from a dilute bath, whose free energy is +42 kJ/mol by ωB97M-V at 1 mol/L, from three waters round each.", "ωB97M-V": 88.6, "PBE0-D3(BJ)": 88.6, "LC-ωPBE-D3(BJ)": 116.1, "ωB97M-V in C-PCM": 87.2}, {"member": "Ge(SiH₃)(OH)₂–SiH₃", "note": "Oxidation in several steps. Its zero leaves out the coming together of Cl⁻, H₃O⁺ and H₂O₂ from a dilute bath, whose free energy is +42 kJ/mol by ωB97M-V at 1 mol/L, from three waters round each.", "ωB97M-V": 80.5, "PBE0-D3(BJ)": 84.1, "r²SCAN-D4": 76.7, "LC-ωPBE-D3(BJ)": 112.6, "ωB97M-V in C-PCM": 79.1}]}, {"quantity": "the path's highest free energy above the separate reactants at 25 °C, in kJ/mol", "methods_and_checks": ["Each cluster is a free molecule, whose name gives the bond that breaks after a dash, or as atoms 1 and 2 of its SMILES, and one step's rate isn't a film's etch rate. The functionals' values are def2-TZVPD single points by PySCF 2.15.1, in SMD water unless another continuum is named, on B3LYP-D4's structures, which a learned potential proposed, and with B3LYP-D4's vibrations. Any CCSD(T) is Psi4 1.11's DLPNO, with MP2's correction to the basis limit and ωB97M-V's solvation. The separate reactants are the cluster alone, and the etchant with its waters, each at 1 mol/L but for water, which is pure. Every method's barrier is along the path whose top is the lowest found by ωB97M-V, though it may start from a minimum beside that path, and every method's highest free energy is on that same path, which needn't be the lowest by the other methods. These calculations missed their check against measurements. ωB97M-V's barriers are 13 kJ/mol (17%) off on average for molecules in water, and order 49 of 53 clearly different pairs rightly, but its differences are about as far off as the measured ones are large. Against films' etch rates it's 27 kJ/mol (30%) off for Si, Ge and their compounds, and 44 (54%) too low for metals' oxides. It orders only 24 of 35 clear pairs of films rightly, and wrongly makes nitride faster than silica in dilute HF, and Ge slower than Si in H₂O₂.", "In our oxidations by peroxides, ωB97M-V is on average 14 kJ/mol (about 12% of the barrier) above CCSD(T) at 100 highest saddles whose O–O is over 1.7 Å, by up to 49, but on average level with it at 292 shorter ones. So a barrier with a long O–O is probably too high, and its choice between two mechanisms with unlike O–O lengths is unreliable.", "The products' complex is the lowest oxidised form that was found, which may lie further steps beyond the last saddle.", "The etchant's parts start together, and the cost of bringing them together from a dilute bath is left out."], "members": [{"member": "GeH₂(SiH₃)–SiH₃", "ωB97M-V": 131.9, "PBE0-D3(BJ)": 123.4, "LC-ωPBE-D3(BJ)": 147.9, "ωB97M-V in C-PCM": 139.0}, {"member": "GeH(SiH₃)(OH)–SiH₃", "ωB97M-V": 88.6, "PBE0-D3(BJ)": 88.6, "LC-ωPBE-D3(BJ)": 116.1, "ωB97M-V in C-PCM": 87.2}, {"member": "Ge(SiH₃)(OH)₂–SiH₃", "ωB97M-V": 80.5, "PBE0-D3(BJ)": 78.5, "r²SCAN-D4": 71.7, "LC-ωPBE-D3(BJ)": 112.2, "ωB97M-V in C-PCM": 75.7}]}]}